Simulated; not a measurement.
{"film": "amorphous In–Ga–Zn oxide (In:Ga:Zn = 2:1:2)", "defect": "an added H₂ molecule", "series": "H₂ molecules in amorphous In–Ga–Zn oxide (In:Ga:Zn = 2:1:2), from site to site", "method": "Plane-wave PAW DFT in our DFT code, at the one k-point (¼, ¼, ¼) and at the film's own fixed lattice. r²SCAN found the structures, with the middle of a smooth cutoff at 330 eV in the searches and then at 540 eV. HSE06, DD-PBE0 and HISS are single points at those structures, at 510 eV. DD-PBE0 has 1/ε∞ = 0.265 of exact exchange, by the film's calculated ε∞, and HISS is a double range-separated hybrid. An even number of electrons was relaxed without spin, and then tested for a lower magnetic state in r²SCAN, but in the hybrids only at saddles with a narrow gap. \"HSE06, relaxed\" is no single point, but has each structure converged again in HSE06. At each charge DFT relaxed starting structures about the site, and for a full shell that stayed there a learned potential proposed more. The lowest form at the site was taken, which needn't be the lowest in the cell. Where hops were searched, it then settled, step by step, into any lower minimum that it reaches with its electrons kept, either over less than 0.2 eV or, if that minimum is no hop away, by a way no higher than its lowest hop. Values are for the settled form unless they say otherwise. Only intact H₂ was searched, and a split pair may lie lower. Its turning is treated as a harmonic vibration, which is crude in a wide void. A hop moves an O or H by over 1.5 Å to another site, or changes what an H is bonded to. It keeps any trapped electrons at every minimum and saddle on its way, and in r²SCAN has a barrier back of at least 0.15 eV. Its barrier is r²SCAN's highest saddle over the start, with no zero-point energy or correction for images. Where it has several, those within 0.1 eV of that one were tested too, and some lower ones, as where its prefactor is large. Its rate adds the waiting time over any of them that lengthens the wait by a quarter or more in some method. An untested one may still be the slowest. A rate is along that one way, and counts no time in any minimum but the start. A hop's end may fall further. A single hop may be undone, so these aren't the activation energies of diffusion. Climbing-image nudged elastic bands (NEBs) ran towards the likeliest neighbouring minima. A saddle was sought at each hump, and any that converged was relaxed down both sides, until saddles, or NEBs with no hump, joined the two ends, or a few rounds had run. The lowest hops found are given, with each sort of end in turn. Rates are from harmonic transition-state theory with quantum modes and no thermal expansion, times Skodje and Truhlar's tunnelling factor for a parabolic barrier. A prefactor is one saddle's rate divided by exp(−barrier/kT), so it includes the zero-point energy, which the barrier leaves out. Every method's rate has r²SCAN's prefactor, in which any other mode within 15 cm⁻¹ of zero counts as 15. The modes are the whole cell's, at the lower cutoff. Structures and charges are r²SCAN's. In, Ga and Zn count as bonded to O within 2.65, 2.35 and 2.5 Å, and to H within 2.45, 2.2 and 2.25. A bond to O is broken or made if it passes that by 0.15 Å on both sides. Coordinates are in Å from the O, the vacant site, the H or the middle of two H.", "film's_making": "The film is modelled by 7 cubic, periodic and stoichiometric cells of 161 atoms, with no surface and no hydrogen of their own. A learned potential cooled each from a melt, at 10 K/ps from 1,900 to 700 K, at no pressure. 1 more of this film's cells was dropped for beginning to crystallise. r²SCAN relaxed the cells to zero pressure, though a cube keeps a shear stress of about 1 GPa, and aged them: it put a vacancy (neutral, and +2) or a proton at each O, or a hydride beside each metal atom, relaxed, undid that and relaxed again, and kept any form that was over 0.04 eV lower with no O–O or metal–metal bond. A wider search can still find lower ones. A sputtered or ALD film isn't made so, and its structure may differ.", "known_errors": "At 34 sites r²SCAN's search was repeated with twice the effort and another seed. Of their 50 lowest barriers, 37 stayed within 0.05 eV. The rest moved by a median of 24%, and three several-fold, mostly as the defect began in another form. At the full cutoff and with opposite finite differences, 12 hops' r²SCAN prefactors moved by 0.08 of a decade (root mean square; 20%), but the harmonic approximation itself wasn't tested. Converged again in cells eight times as large, in r²SCAN at the lower cutoff, 61 barriers moved by 0.10 eV (root mean square; 12% of their mean), and most where the defect rearranges the film widely. Nine more had saddles whose filled level lay over r²SCAN's conduction edge or within 0.3 eV of it, and at least four of those ionised. Even with their electrons kept at the defect, the nine fell by 25% on average (17% in HSE06 at those structures), and two by over 75%. At the same structures, 31 r²SCAN barriers differed in VASP by 0.05 eV (root mean square; 6%). Against the RPA at the same structures, 36 barriers of defects with H were on average 12% lower in r²SCAN, and 7 to 8% in HSE06 and DD-PBE0, while HISS's scattered by 12%. For 24 of bare vacancies, the root mean square difference was 5% in HSE06 and DD-PBE0, 10% in r²SCAN and 14% in HISS.", "lab_check": "We found no measured barrier or rate that is known to be this defect's, so these values are unchecked. Models of films' anneals and transistors' drift that were built on like calculations have missed their tests against measurements.", "cell": {"atoms": "In28 Ga14 Zn28 O91", "side_Å": 12.76, "film's_density_g/cm³": 6.03}, "site": "cell 5, site 91, an O that was chosen beside its cell's widest void", "charges": [{"charge": "0", "start": {"hydrogen_is": "H₂", "hydrogen": [{"nearest_O_Å": 2.231, "other_H_Å": 0.748, "Bader_charge_e": 0.02}, {"nearest_O_Å": 2.387, "other_H_Å": 0.748, "Bader_charge_e": -0.03}]}, "search": "33 relaxations at neighbouring places, 35 NEBs and 38 saddles", "hops": [{"hop": "from H₂ to one H on metal and a hydroxyl", "saddles_on_the_way": 1, "H_moves_Å": [1.99, 1.2], "film's_change": {"furthest_move": "O by 0.51 Å", "move_over_0.5_Å": "1 O", "bonds_broken": "1 In–O"}, "saddle": {"its_unstable_mode_moves_most": "H", "hydrogen": [{"nearest_O_Å": 1.302, "next_O_Å": 2.61, "between_those_O_Å": 3.08, "nearest_O's_metals": "Ga at 1.92 Å (5 O), In at 2.19 Å (5 O), In at 2.29 Å (6 O)", "other_H_Å": 0.943, "Bader_charge_e": 0.39}, {"nearest_O_Å": 2.236, "its_metals": "Zn at 1.83 Å (4 O), Zn at 2.14 Å (4 O)", "other_H_Å": 0.943, "Bader_charge_e": -0.39}], "atoms_within_3.5_Å_of_the_moving_H_xyz": "H 0.00 0.00 0.00; H -0.58 0.68 -0.29; O 0.94 -0.88 0.22; Zn -1.90 0.10 -1.42; O -0.33 0.81 2.46; Zn -1.84 1.35 1.31; In 1.01 -1.43 -2.00; O -2.60 -0.39 0.59; O 1.80 1.99 0.41; In 2.23 0.32 1.52; O -0.60 -0.32 -2.79; Ga 1.06 -2.68 0.89; O 2.27 0.36 -2.09; O -0.50 -2.34 2.01; Ga -2.09 -2.11 1.17; Ga 2.58 1.98 -1.26; Zn 0.52 3.32 0.92", "imaginary_wavenumber_cm⁻¹": 729}, "end": {"hydrogen_is": "one H on metal and a hydroxyl", "hydrogen": [{"nearest_O_Å": 0.977, "next_O_Å": 2.34, "between_those_O_Å": 3.0, "nearest_O's_metals": "Ga at 1.97 Å (5 O), In at 2.24 Å (5 O), In at 2.39 Å (6 O)", "other_H_Å": 1.733, "Bader_charge_e": 0.59}, {"nearest_O_Å": 2.524, "its_metals": "Zn at 1.63 Å (3 O), Zn at 1.81 Å (4 O)", "other_H_Å": 1.733, "Bader_charge_e": -0.43}]}, "end_over_the_start_eV": {"r²SCAN": 0.04, "HSE06": -0.08, "DD-PBE0": -0.09, "HISS": -0.1, "HSE06, relaxed": -0.09}, "barrier_eV": {"r²SCAN": 0.43, "HSE06": 0.41, "DD-PBE0": 0.42, "HISS": 0.5, "HSE06, relaxed": 0.41}, "barrier's_range_across_methods": {"eV": 0.09, "percent_of_their_mean": 22}, "zero-point_change_eV": -0.03, "rates": {"100 °C": {"prefactor_THz": 5.1, "log10_of_the_rate_per_second": {"r²SCAN": 6.9, "HSE06": 7.2, "DD-PBE0": 7.0, "HISS": 5.9, "HSE06, relaxed": 7.1}, "range_in_decades": 1.3, "H's_rate_over_D's": 2.5}, "250 °C": {"prefactor_THz": 2.6, "log10_of_the_rate_per_second": {"r²SCAN": 8.3, "HSE06": 8.4, "DD-PBE0": 8.3, "HISS": 7.5, "HSE06, relaxed": 8.4}, "range_in_decades": 0.9, "H's_rate_over_D's": 2.2}, "400 °C": {"prefactor_THz": 1.7, "log10_of_the_rate_per_second": {"r²SCAN": 9.0, "HSE06": 9.1, "DD-PBE0": 9.1, "HISS": 8.4, "HSE06, relaxed": 9.1}, "range_in_decades": 0.7, "H's_rate_over_D's": 2.0}}}, {"hop": "from H₂ to one H on metal and a hydroxyl", "saddles_on_the_way": 1, "H_moves_Å": [0.76, 1.0], "film's_change": {"furthest_move": "O by 0.56 Å", "move_over_0.5_Å": "1 O"}, "saddle": {"its_unstable_mode_moves_most": "H", "hydrogen": [{"nearest_O_Å": 1.246, "next_O_Å": 2.47, "between_those_O_Å": 2.86, "nearest_O's_metals": "Ga at 1.91 Å (4 O), Zn at 1.99 Å (4 O), In at 2.15 Å (5 O)", "other_H_Å": 0.994, "Bader_charge_e": 0.42}, {"nearest_O_Å": 2.233, "its_metals": "Zn at 1.90 Å (4 O), Zn at 2.01 Å (4 O)", "other_H_Å": 0.994, "Bader_charge_e": -0.42}], "atoms_within_3.5_Å_of_the_moving_H_xyz": "H 0.00 0.00 0.00; H -0.93 -0.25 -0.24; O 1.09 0.47 0.38; Zn 0.15 2.07 1.08; O 0.64 -2.36 0.39; Zn -2.08 0.00 1.39; Ga 2.21 0.62 -1.17; In 1.83 -1.11 1.62; O -0.61 -0.56 2.59; O -1.83 1.91 0.96; Zn -2.21 -1.22 -1.27; O 1.96 -1.00 -1.96; O -0.91 -1.67 -2.61; O 1.64 2.10 -2.03; In 0.69 -2.78 -1.77; O -2.83 -1.76 0.67", "imaginary_wavenumber_cm⁻¹": 762}, "end": {"hydrogen_is": "one H on metal and a hydroxyl", "hydrogen": [{"nearest_O_Å": 1.002, "next_O_Å": 2.36, "between_those_O_Å": 2.83, "nearest_O's_metals": "Ga at 1.96 Å (4 O), Zn at 2.05 Å (4 O), In at 2.21 Å (5 O)", "other_H_Å": 1.492, "Bader_charge_e": 0.59}, {"nearest_O_Å": 2.455, "its_metals": "Zn at 1.70 Å (4 O), Zn at 1.81 Å (4 O)", "other_H_Å": 1.492, "Bader_charge_e": -0.46}]}, "end_over_the_start_eV": {"r²SCAN": 0.33, "HSE06": 0.24, "DD-PBE0": 0.25, "HISS": 0.29, "HSE06, relaxed": 0.24}, "barrier_eV": {"r²SCAN": 0.5, "HSE06": 0.5, "DD-PBE0": 0.51, "HISS": 0.6, "HSE06, relaxed": 0.5}, "barrier's_range_across_methods": {"eV": 0.1, "percent_of_their_mean": 19}, "zero-point_change_eV": -0.04, "rates": {"100 °C": {"prefactor_THz": 6.3, "log10_of_the_rate_per_second": {"r²SCAN": 6.0, "HSE06": 6.0, "DD-PBE0": 5.9, "HISS": 4.7, "HSE06, relaxed": 6.0}, "range_in_decades": 1.4, "H's_rate_over_D's": 2.8}, "250 °C": {"prefactor_THz": 2.9, "log10_of_the_rate_per_second": {"r²SCAN": 7.6, "HSE06": 7.6, "DD-PBE0": 7.5, "HISS": 6.7, "HSE06, relaxed": 7.6}, "range_in_decades": 1.0, "H's_rate_over_D's": 2.4}, "400 °C": {"prefactor_THz": 1.8, "log10_of_the_rate_per_second": {"r²SCAN": 8.5, "HSE06": 8.5, "DD-PBE0": 8.4, "HISS": 7.7, "HSE06, relaxed": 8.5}, "range_in_decades": 0.8, "H's_rate_over_D's": 2.1}}}, {"hop": "H₂ moves to another place", "saddles_on_the_way": 1, "H_moves_Å": [4.62, 5.11], "film's_change": {"furthest_move": "O by 0.68 Å", "move_over_0.5_Å": "1 O", "bonds_made": "1 Ga–O"}, "saddle": {"its_unstable_mode_moves_most": "H", "hydrogen": [{"nearest_O_Å": 1.926, "other_H_Å": 0.747, "Bader_charge_e": -0.06}, {"nearest_O_Å": 1.956, "other_H_Å": 0.747, "Bader_charge_e": 0.02}], "atoms_within_3.5_Å_of_the_moving_H_xyz": "H 0.00 0.00 0.00; H 0.21 -0.60 0.39; O -1.12 0.07 -1.60; O 0.97 1.70 1.12; Ga -1.00 -1.73 -1.16; Ga 1.54 0.17 1.99; Zn 1.32 2.12 -0.65; O 1.43 -1.63 1.47; O -1.72 -2.04 0.53; In -2.86 0.83 -0.67; O 0.38 -2.98 -0.79; Zn -0.15 0.94 -2.98; In 2.46 -2.26 -0.24; O 1.74 1.53 -2.47; O -2.38 2.35 0.75; O 3.29 -0.48 -1.00; In -0.14 -3.19 1.37", "imaginary_wavenumber_cm⁻¹": 339}, "end": {"hydrogen_is": "H₂", "hydrogen": [{"nearest_O_Å": 2.183, "its_metals": "In at 2.45 Å (5 O)", "other_H_Å": 0.754, "Bader_charge_e": -0.07}, {"nearest_O_Å": 1.929, "other_H_Å": 0.754, "Bader_charge_e": 0.05}]}, "end_over_the_start_eV": {"r²SCAN": 0.45, "HSE06": 0.39, "DD-PBE0": 0.38, "HISS": 0.33, "HSE06, relaxed": 0.39}, "barrier_eV": {"r²SCAN": 1.05, "HSE06": 1.04, "DD-PBE0": 1.05, "HISS": 1.1, "HSE06, relaxed": 1.04}, "barrier's_range_across_methods": {"eV": 0.06, "percent_of_their_mean": 5}, "zero-point_change_eV": 0.05, "rates": {"100 °C": {"prefactor_THz": 0.63, "log10_of_the_rate_per_second": {"r²SCAN": -2.4, "HSE06": -2.3, "DD-PBE0": -2.4, "HISS": -3.0, "HSE06, relaxed": -2.2}, "range_in_decades": 0.8, "H's_rate_over_D's": 1.1}, "250 °C": {"prefactor_THz": 0.81, "log10_of_the_rate_per_second": {"r²SCAN": 1.8, "HSE06": 1.9, "DD-PBE0": 1.8, "HISS": 1.3, "HSE06, relaxed": 1.9}, "range_in_decades": 0.5, "H's_rate_over_D's": 1.2}, "400 °C": {"prefactor_THz": 0.9, "log10_of_the_rate_per_second": {"r²SCAN": 4.1, "HSE06": 4.1, "DD-PBE0": 4.1, "HISS": 3.7, "HSE06, relaxed": 4.2}, "range_in_decades": 0.4, "H's_rate_over_D's": 1.3}}}]}], "note_on_the_runs": "A run of rough relaxations has up to four, with the time of all and the steps of the longest.", "run_times": ["rough r²SCAN relaxations of a search, in our DFT code, 9 runs (163 atoms): 110 to 483 s each on 8 vCPUs (AMD EPYC).", "rough r²SCAN bands, with their saddles and descents, in our DFT code, 35 runs (163 atoms): 102 to 2,144 s each on 8 vCPUs (AMD EPYC).", "r²SCAN saddle search and single point, in our DFT code, 3 runs (163 atoms): 244 to 288 s each on 8 vCPUs (AMD EPYC).", "single points in HSE06, DD-PBE0, HISS, with the search for lower states, in our DFT code, 6 runs (163 atoms): 36 to 63 s each on one H200.", "HSE06 saddle search and single point, in our DFT code, 3 runs (163 atoms): 25 to 32 s each on one H200.", "r²SCAN relaxation and single point, in our DFT code, 3 runs (163 atoms): 222 to 271 s each on 8 vCPUs (AMD EPYC).", "HSE06 relaxation and single point, in our DFT code, 3 runs (163 atoms): 25 to 29 s each on one H200.", "the whole cell's rough r²SCAN force constants, by finite differences, in our DFT code, 4 runs (163 atoms): 151 to 196 s each on one H200."]}